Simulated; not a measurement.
{"title": "Electromigration barriers: the Sc vacancy in Al2Sc", "crystal": {"formula": "Al2Sc", "structure": "C15", "space group": "Fd-3m (227)", "r²SCAN conventional cell's edges in Å, and its angles": [7.557, 7.557, 7.557, 90.0, 90.0, 90.0]}, "method": "Plane-wave PAW DFT in our DFT code, in a periodic cell of 96 sites, at the perfect crystal's lattice at 0 K, with no spin–orbit coupling or zero-point energy. The learned potential PET-MAD proposed the starting structures, and gives none of the values. Structures and vibrations are r²SCAN's, without spin, with 0.25 eV of Gaussian smearing and k-points about 0.24 Å⁻¹ apart. Energies are single points on an interpolated mesh that is three times as fine, extrapolated from 0.15 eV of smearing to none, each with a search for lower electronic and magnetic states at 0.42 Å⁻¹. PBEsol and RPBE take those structures, scaled to their own volumes of the crystal. The smooth cutoff's middle is 360 eV in r²SCAN and 360 eV in the others. Each energy is corrected to zero pressure, by r²SCAN's stress and bulk modulus.", "lab_check": "This method missed its lab check. The main method differed from the measured values of 12 energies of vacancies' formation and migration by 12% on average; 5 elements' activation energies of self-diffusion by 3% on average; 5 elements' diffusion coefficients at high temperatures by a factor of 6.9 on average (all too low); 7 tracers' activation energies in compounds by 27% on average (5 too high); and 4 tracers' diffusion coefficients in compounds by a factor of 110 on average (all too low). Those are in Al, Co, Cu, Mo, MoSi2, Ni2Si, Ni3Al, NiAl, TiAl and W, and we found no firm value for Ru, Rh or Ir. Only the compounds' tracers were outside our limits. Compounds were taken as exactly stoichiometric, though a slight excess of one element can move their energies by more than these misses.", "our_tests": "In r²SCAN, in five or six crystals of high symmetry, cells of over twice the size moved 24 single defects' formation energies by 2% on average (0.13 eV at most), and 10 vacancies' barriers by 2% (0.08 eV). One of those cells' 9 searches for an interstitial missed its lowest form, by 0.2 eV. Denser k-points moved such energies by under 1% on average, and prefactors by up to threefold. A second search, on another potential, repeated 20 of 20 defects' barriers, and VASP's single points differed on 13 by under 1% on average (0.04 eV at most). A search can still miss a lower form or route. ", "about": "As this defect travels it carries 1 Sc atom the other way. A migration barrier is the highest saddle of the lowest route found on which the defect advances without end, over the lowest form that has the same atoms, which needn't lie on that route. How much it carries depends on its number too, so the activation energy adds its formation energy, with atoms taken from or given to the bulk. That is an effective energy at 300 °C, with the chemical potentials that the bulk's single defects set at the exact composition. Rates are from classical harmonic transition-state theory, with the forms in equilibrium with each other, and are poor for barriers under about 0.15 eV. All methods use r²SCAN's vibrations of all the free atoms, in which any mode under 1.0 THz counts as that, but for a saddle's unstable one. Diffusion is that of a walk on the listed hops. A hop with no prefactor of its own takes that of r²SCAN's limiting one, and a form with no vibrations of its own takes the entropy of r²SCAN's lowest. The walk's count of parallel paths can be threefold off. The temperatures stand for a working chip, an accelerated test and the hottest step in making its wiring, at zero pressure. The current's force isn't calculated here. Lengths are in Å, volumes in Å³, charges in e and moments in μB. Bader charges are rough, and are left out where the program found their basins unstable.", "search": {"about": "The potential tried hops of near atoms of either element into an empty site, and of two in a chain where one alone fell back. The defect had to stay within about 5 Å across, with at most three further misplaced atoms or empty sites. It sought no saddle over 7 eV. r²SCAN screened the likely hops by single points, and refined the lowest routes by climbing-image elastic bands.", "on the potential": {"forms": 8, "elastic bands": 23}, "in r²SCAN": {"single points": 3, "relaxations": 1, "elastic bands": 1}}, "effective formation energy of its lowest form, eV": {"r²SCAN": 2.01, "PBEsol": 2.11, "RPBE": 1.83, "spread": "0.28 eV, or 14% of their mean size"}, "supercell": [[7.557, 7.557, 7.557], [-7.557, 7.557, 7.557], [-7.557, -7.557, 7.557]], "perfect crystal, in r²SCAN": {"Al": {"mean Bader charge": -0.68, "mean Bader volume": 20.5}, "Sc": {"mean Bader charge": 1.36, "mean Bader volume": 12.9}}, "forms, with energies over each method's lowest": [{"form": 1, "energy, eV": {"r²SCAN": 0.0, "PBEsol": 0.0, "RPBE": 0.0}, "in r²SCAN": {"parts": [{"part": "Sc vacancy", "neighbours": {"Sc": "4 at 3.14", "Al": "12 at 3.18"}, "neighbours in the perfect cell": {"Al": "12 at 3.13", "Sc": "4 at 3.27"}, "neighbours' mean Bader charges": {"Sc": 1.39, "Al": -0.69}}], "structure": {"elements, in order": "Al64Sc31", "positions": [[4.7053, 4.7054, 4.7053], [-2.8507, 10.3782, 10.3786], [-4.7353, -2.8505, 10.3785], [2.8216, 2.8214, 4.7064], [0.95, 4.722, 8.5004], [0.9433, 2.835, 6.6068], [-0.9501, 4.722, 6.6134], [-0.9436, 2.835, 8.5071], [4.6858, 8.5257, 8.5256], [4.6847, 6.5883, 6.588], [-4.7177, 0.9436, 14.1708], [2.8393, 6.6138, 8.5004], [0.9687, 0.9687, 12.2423], [-6.6137, 6.6137, 17.9533], [-0.9436, 0.9433, 10.3964], [-0.9689, -0.9688, 12.242], [-2.8218, -2.8216, 4.7065], [-10.3787, 2.8505, 10.3786], [2.8505, 4.7353, 10.3784], [-4.7058, -4.7054, 4.7056], [0.9436, 0.9431, 4.7176], [-6.5884, 6.5882, 10.4287], [-0.9682, 0.9686, 2.8716], [-0.9436, -0.9433, 4.7174], [-2.8217, 4.7065, 12.2922], [-2.8218, 2.8215, 10.4074], [-4.7058, 4.7052, 10.4081], [-4.7068, 2.8217, 12.2923], [0.9435, 8.5071, 12.279], [0.9502, 6.6135, 10.3921], [-0.9499, 8.5003, 10.392], [-0.9433, 6.6067, 12.2792], [-2.8504, 4.7356, 4.7351], [-2.8513, 2.8515, 2.8513], [-4.7354, 4.7356, 17.9645], [-4.7354, 2.8507, 4.7351], [-6.6135, -2.8392, 8.5003], [-6.5882, -4.6856, 6.589], [-0.9434, 4.7172, 14.1708], [-8.5251, -4.6852, 8.526], [-2.8351, 0.9435, 8.507], [-2.8352, -0.9432, 6.6066], [-4.7221, 0.9504, 6.6136], [-4.722, -0.95, 8.5002], [-6.6137, 4.7222, 16.064], [-6.607, 2.8351, 14.1705], [-8.5006, 4.7221, 14.1638], [-8.5071, 2.8351, 16.0575], [-2.835, 8.5071, 16.0573], [-2.8349, 6.6067, 14.1707], [-4.7221, 8.5003, 14.164], [-4.7221, 6.6136, 16.0641], [-6.5885, 4.6859, 8.5249], [-6.6138, 2.8396, 6.6134], [-0.9692, 12.2419, 14.145], [-8.5006, 2.8396, 8.5001], [-2.8391, 8.5002, 8.5004], [-2.8392, 6.6137, 6.6133], [-12.2416, 0.9686, 14.1453], [-4.6847, 6.5882, 8.5256], [-6.6069, 0.9436, 12.2789], [-6.6134, -0.9499, 10.3919], [-8.5002, 0.9504, 10.3918], [-8.5069, -0.9433, 12.2789], [1.8152, 1.8135, 1.8148], [-3.7649, 0.0045, 3.7653], [-1.8987, 1.8993, 5.6809], [-0.0038, 3.765, 3.7648], [1.8756, 5.6583, 5.658], [-3.792, -3.7918, 7.5527], [-1.899, -1.8989, 9.4325], [-0.0002, 0.0002, 7.5569], [1.8986, 1.8988, 9.433], [3.7914, 3.7917, 7.5521], [-1.8146, -1.8142, 1.8137], [-7.5566, 0.0002, 7.557], [-5.6582, 1.8766, 9.4555], [-3.7922, 3.7924, 7.561], [-1.8756, 5.6579, 9.4559], [0.0002, 7.5571, 7.5571], [1.8756, 9.4563, 9.4561], [-3.7654, -0.0043, 11.3485], [-1.8141, 1.8138, 13.3007], [0.0044, 3.7645, 11.3495], [-5.6583, -1.8761, 5.6582], [-11.3484, 0.005, 11.3485], [-9.4327, 1.8991, 13.2152], [-7.5528, 3.7923, 11.3214], [-5.6583, 5.6579, 13.2381], [-3.7912, 7.5517, 11.3229], [-1.8989, 9.4325, 13.215], [-0.005, 11.3488, 11.3489], [-5.7433, 5.7434, 5.7425], [-3.7648, 3.7652, 15.1189], [-9.4556, -1.8758, 9.4559]]}}}], "hops, with energies likewise": [{"hop": 1, "from form": 1, "to form": 1, "moves": ["Sc goes 3.01 Å along about ⟨111⟩, from Sc's site to Sc's site"], "saddle, eV": {"r²SCAN": 0.94, "PBEsol": 0.9, "RPBE": 0.82}, "r²SCAN Vineyard prefactor from form 1, THz": 2.9}], "directions": {"in any direction": {"the hops in one period of r²SCAN's route, each in some orientation and sense": [1, 1], "limiting hop": {"r²SCAN": 1, "PBEsol": 1, "RPBE": 1}, "migration barrier, eV": {"r²SCAN": 0.94, "PBEsol": 0.9, "RPBE": 0.82, "spread": "0.11 eV, or 13% of their mean size"}, "activation energy, with its formation, eV": {"r²SCAN": 2.94, "PBEsol": 3.01, "RPBE": 2.66, "spread": "0.35 eV, or 12% of their mean size"}, "r²SCAN migration volume": 3.9, "rates": {"r²SCAN unstable mode, i THz": 2.9, "r²SCAN Vineyard prefactor from form 1, in the fixed cell, THz": 2.9, "prefactor with thermal expansion, as used, THz": 7.9, "log10 of the passages over one such saddle each way, per second, over the number of defects in the lowest form": {"100 °C": {"r²SCAN": 0.2, "PBEsol": 0.8, "RPBE": 1.8, "spread": 1.6}, "300 °C": {"r²SCAN": 4.7, "PBEsol": 5.0, "RPBE": 5.6, "spread": 0.9}, "400 °C": {"r²SCAN": 5.9, "PBEsol": 6.2, "RPBE": 6.7, "spread": 0.8}}}, "log10 of the defect's own diffusion coefficient at 300 °C, in cm²/s": {"r²SCAN": -10.5, "PBEsol": -10.1, "RPBE": -9.5}, "limiting saddle, in r²SCAN": {"moving atoms": [{"element": "Sc", "off the straight line": 0.0, "neighbours": {"Al": "6 at 2.84"}, "Bader charge": 1.34, "Bader volume": 14.6}], "structure": {"elements, in order": "Al64Sc31", "positions": [[4.7231, 4.7231, 4.7231], [-2.8116, 10.4062, 10.4062], [-4.7078, -2.8116, 10.4062], [2.8492, 2.8492, 4.7453], [0.9548, 4.7231, 8.4913], [0.9433, 2.8273, 6.5987], [-0.9301, 4.7091, 6.5942], [-0.9435, 2.8327, 8.5016], [4.7374, 8.5086, 8.5086], [4.7008, 6.597, 6.597], [-4.7095, 0.9459, 14.1759], [2.8474, 6.6189, 8.5028], [0.9516, 0.9516, 12.2945], [-6.6111, 6.6189, 17.9614], [-0.9381, 0.9459, 10.4044], [-0.96, -0.96, 12.2578], [-2.8339, -2.8339, 4.7231], [-10.3769, 2.8519, 10.3762], [2.8519, 4.7371, 10.3762], [-4.7073, -4.7073, 4.678], [0.9376, 0.9376, 4.7087], [-6.6124, 6.4961, 10.507], [-1.0609, 0.9446, 2.95], [-0.9605, -0.9604, 4.7681], [-2.8339, 4.7231, 12.28], [-2.82, 2.8193, 10.4089], [-4.7073, 4.6781, 10.4066], [-4.7051, 2.8193, 12.294], [0.9344, 8.5118, 12.2801], [0.9446, 6.6135, 10.3896], [-0.9583, 8.5003, 10.3842], [-0.9627, 6.6269, 12.2661], [-2.8339, 4.7231, 4.7231], [-2.8789, 2.8497, 2.8497], [-4.7377, 4.737, 17.9658], [-4.7377, 2.8519, 4.7371], [-6.6194, -2.8483, 8.4946], [-6.6124, -4.6068, 6.496], [-0.9605, 4.7681, 14.1535], [-8.6179, -4.6069, 8.5015], [-2.8339, 0.9344, 8.5118], [-2.8478, -0.9627, 6.6269], [-4.7243, 0.9446, 6.6135], [-4.7297, -0.9582, 8.5003], [-6.6226, 4.7231, 16.0688], [-6.6124, 2.8327, 14.1705], [-8.5197, 4.7092, 14.1839], [-8.5152, 2.8273, 16.0573], [-2.8339, 8.5118, 16.0483], [-2.8479, 6.6269, 14.1512], [-4.7297, 8.5003, 14.1557], [-4.7243, 6.6135, 16.0585], [-6.6054, 4.7375, 8.5086], [-6.6111, 2.8475, 6.6189], [-0.96, 12.2578, 14.1539], [-8.4951, 2.8474, 8.5028], [-2.8483, 8.4946, 8.4946], [-2.7889, 6.5965, 6.5965], [-12.1638, 0.9446, 14.053], [-4.6069, 6.4961, 8.5016], [-6.6022, 0.9344, 12.2801], [-6.6136, -0.9582, 10.3842], [-8.5004, 0.9446, 10.3896], [-8.4871, -0.9627, 12.2661], [0.9447, 0.9447, 0.9446], [-3.7876, -0.0031, 3.7828], [-1.8936, 1.8923, 5.6768], [0.0474, 3.7, 3.6999], [1.8851, 5.645, 5.645], [-3.857, -3.857, 7.6044], [-1.912, -1.912, 9.4421], [-0.0076, -0.0076, 7.5753], [1.8968, 1.8968, 9.4278], [3.8012, 3.8012, 7.561], [-1.8108, -1.8108, 1.8418], [-7.5646, 0.0183, 7.5493], [-5.6601, 1.8709, 9.4538], [-3.7742, 3.7694, 7.5539], [-1.8802, 5.6634, 9.4492], [0.0183, 7.5493, 7.5493], [1.8708, 9.4538, 9.4538], [-3.7558, 0.0041, 11.3582], [-1.8108, 1.8418, 13.3031], [-0.0031, 3.7828, 11.3263], [-5.6647, -1.8802, 5.6634], [-11.3311, -0.0031, 11.3263], [-9.4371, 1.8923, 13.2204], [-7.56, 3.7694, 11.3397], [-5.6647, 5.6634, 13.2337], [-3.857, 7.6044, 11.2569], [-1.912, 9.4421, 13.2019], [0.0041, 11.3582, 11.3582], [-5.7152, 5.7462, 5.7462], [-3.7876, 3.7828, 15.1109], [-9.4505, -1.8802, 9.4492]]}}}}, "for reference, copper's vacancy, calculated alike": {"migration barrier, eV": {"r²SCAN": 0.81, "PBEsol": 0.82, "RPBE": 0.69}, "activation energy, with its formation, eV": {"r²SCAN": 1.96, "PBEsol": 2.07, "RPBE": 1.68}}, "run_times": ["r²SCAN relaxation of the crystal, and its stresses in each functional, in our DFT code (6 atoms): 34 s on 16 vCPUs (AMD EPYC).", "r²SCAN relaxation in our DFT code (96 atoms): 10 s on 16 vCPUs (AMD EPYC).", "r²SCAN single point, with a search for lower electronic states, in our DFT code (96 atoms): 374 s on 16 vCPUs (AMD EPYC).", "PBEsol single point, with a search for lower electronic states, in our DFT code (96 atoms): 91 s on 16 vCPUs (Intel Xeon).", "RPBE single point, with a search for lower electronic states, in our DFT code (96 atoms): 99 s on 16 vCPUs (AMD EPYC).", "r²SCAN vibrations in our DFT code, 4 runs (95 to 96 atoms): 9 to 40 s each on one H200.", "search for forms and paths on a learned potential (95 atoms): 326 s on 16 vCPUs (AMD EPYC).", "r²SCAN single points on proposed structures in our DFT code (95 atoms): 63 s on 16 vCPUs (AMD EPYC).", "r²SCAN relaxation in our DFT code (95 atoms): 8 s on one H200.", "r²SCAN climbing-image elastic band in our DFT code (95 atoms): 19 s on one H200.", "r²SCAN single point, with a search for lower electronic states, in our DFT code, 2 runs (95 atoms): 23 to 31 s each on one H200.", "PBEsol single point, with a search for lower electronic states, in our DFT code, 2 runs (95 atoms): 10 to 11 s each on one H200.", "RPBE single point, with a search for lower electronic states, in our DFT code, 2 runs (95 atoms): 11 to 12 s each on one H200."]}